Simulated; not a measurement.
{"formula": "Zr3Mn2In", "space_group": "P4/mmm", "property": "magnetocrystalline anisotropy and orbital moments", "method": {"name": "r²SCAN with spin–orbit coupling, in the projected form, by second variation, summed by tetrahedra", "program": "dft", "known_error": "On 20 ferromagnetic metals in our tests, given their measured structures and orders, it had the measured easy direction for 16 and the anisotropy constant within a factor of two for 10, but another order can reverse its sign. r²SCAN has no unique form for spins that can tilt. On 60 random magnets with small cells, in the DFT code but with smearing, older PAW data and coarser k-meshes, the spin–orbit part in its multicollinear form, which we trust less, differed from the projected form's by a median of 21%, and had the other sign for 6. In the projected form, second variation came within 10% of self-consistent runs for 56 of the 58 of those that had both."}, "notes": ["The anisotropy is for 0 K, and includes the dipolar energy. We haven't tested the orbital moments against measurements.", "An element's sites are numbered as they come in the structure.", "The remaining notes are on the crystal's structure and ground state.", "r²SCAN can give a metal moments that are too large, or that the real one lacks, and can choose the wrong order.", "r²SCAN's large moments on Mn made several metals' volumes over 5% too large in our tests."], "caution": "The crystal's structure or ground state is in some doubt; see the notes after the results.", "values": {"anisotropy_constant_MJ_per_m3": -0.009, "anisotropy_energy_meV_per_magnetic_atom": -0.0034, "easy_plane_at_right_angles_to": "c", "direction_is_clear_of_the_k_point_error": false, "orbital_moments_μB": {"spins along c": {"Zr1": -0.028, "Zr2": -0.015, "Mn": -0.004}, "spins along a": {"Zr1": -0.017, "Zr2": -0.011, "Mn": 0.001}}}, "structure": {"cell": {"a": 3.12, "c": 12.388}, "sites": [["Zr", "1a", 0, 0, 0], ["Zr", "2g", 0, 0, 0.3161], ["Mn", "2h", 0.5, 0.5, 0.1599], ["In", "1d", 0.5, 0.5, 0.5]], "relaxed_in": "r²SCAN", "starting_structure": "a guess, made by putting other elements into a known structure and scaling its cell"}, "ground_state": {"method": "r²SCAN", "program": "dft", "energy_above_hull_meV_per_atom": 106, "magnetic_order": "antiferromagnetic"}, "notes_on_the_results": {"notes": ["In the calculated order, spins are parallel out to 8.02 Å, and opposed in all of the Mn–Mn pairs at 8.43 Å and in none at 8.83 Å. The real crystal's pattern can be another.", "Spin–orbit coupling is added to the collinear state by second variation. In r²SCAN the spin moments within atomic spheres are Zr1 ±0.63, Zr2 ±0.39, Mn ±3.76 μB. The magnetic atoms are taken to be those of Mn.", "The spins come out lying in the plane at right angles to c. Along c they cost 0.0034 meV per magnetic atom more, so K = −0.0090 MJ/m³, to within about 0.0202 from the k-points and how they are summed. K is too near its error, so which direction is easier isn't settled.", "In meV per magnetic atom, the energy along a less that along c is made of +0.141 from spin–orbit coupling in second variation with smearing, −0.010 from removing the smearing and −0.135 from the dipolar fields between the atoms (without a sample's shape). Half the change in each element's spin–orbit energy is Zr +0.178, Mn −0.047, In +0.006. That splits what two elements cause together equally between them, and would add up to the first part if second order were exact.", "Orbital moments are means over a site's atoms, projected on orthogonalised (Löwdin) atomic orbitals, in second variation, and positive where parallel to the atom's spin.", "The dipolar part is summed over the spin density of the run without spin–orbit coupling. It leaves out each atom's field on itself, taking an atom to be all the points that lie nearest to it. With touching spheres as the atoms, it would be −0.134 meV per magnetic atom, in place of −0.135.", "In its projected form, r²SCAN sees the spin density only along the direction that is being tested, so a tilt of the spins away from that direction has no exchange field.", "The finest k-mesh has 1,296 points. The directions' energies are summed on it by tetrahedra, which have no smearing but converge more slowly with the k-mesh. The density, the spin and orbital moments and the elements' shares have a Gaussian smearing of 0.1 eV. The PAW data and the cutoff, of 528 eV, are the defaults of the DFT code.", "The remaining notes are on the crystal's structure and ground state.", "The crystal's relaxation moved far from the starting structure."]}, "run_times": {"this_property": ["r²SCAN single point (12 atoms, 162 k-points, spin-polarised): 26 s on 4 vCPUs (Intel Xeon).", "NumPy and SciPy, dipolar sum over the spin density: 6 s on 4 vCPUs (Intel Xeon).", "r²SCAN single point with force-theorem magnetic anisotropy, continued from the converged state, 2 runs (12 atoms, 162 k-points, spin-polarised): 99 s and 5.1 min (1,296-point k-mesh for the non-self-consistent bands) on 4 vCPUs (Intel Xeon).", "Together these used 29 vCPU-minutes."]}}